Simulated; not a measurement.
{"material": "P-4m2 AlGaAs₂(001) [zincblende (100)] on R-3m NaN₃(01-12)", "family": "junctions of semiconductors and insulators", "design": {"substrate": "NaN3", "film": "AlGaAs2", "fit": 1}, "method": "One abrupt interface between two stoichiometric slabs in vacuum, at 0 K, with the film strained to the substrate. Indices are on the axes of each space group's standard setting. Each crystal was relaxed beforehand in r²SCAN+rVV10 in VASP. The learned potential PET-MAD ranked its faces and endings, and with D3 chose the arrangement, and but for magnetic metals and some other magnets set the film's thinning and inner displacements and each slab's far face, which DFT holds as they are. r²SCAN+rVV10 in our DFT code (PAW, 480 eV, dipole correction) relaxed up to 6 Å on each side of the interface, and the same atoms of each slab alone, for up to three pairs of endings. The values are those of the pair with the highest work of separation less the cost of its two cuts, which is the potential's less what the bare slabs gain in DFT. Band edges are those of the unstrained bulk crystals in HSE06, plus any spin–orbit shift from r²SCAN in VASP, lined up by the atoms' potentials in each slab's middle, and followed to the interface along any field there.", "check_against_measurements": {"summary": "The valence offsets were compared with published measurements on 103 pairs, whatever face was measured, and the conduction offsets on 40, many of them derived from measured gaps. They were 0.91 and 0.93 eV off (root mean square). Half of the valence offsets were within 0.38 eV, but 19 missed by over 1 eV, and the worst by 3.9 eV. Sorted afterwards, those with a face that is said to be made neutral by a partly filled plane, or with a warning of a field, did no better than predicting no change, and those with a gap of over 6 eV were about 1.2 eV off. The work and the dipole are unchecked. About a fifth of the library was added after this comparison: most of its magnets, ordered alloys and semimetals, every crystal of over 24 atoms, and those with Pr, Nd or a noble gas.", "properties": {"valence offset": {"bar": "missed, with a mean error in a change of 0.92 eV, against a bar of 0.35 and 1.76 for predicting no change", "least_change_taken_as_resolved": "0.95 eV"}, "conduction offset": {"bar": "missed, with a mean error in a change of 0.70 eV, against a bar of 0.35 and 1.42 for predicting no change", "least_change_taken_as_resolved": "0.95 eV"}}}, "warnings": ["Under this face, AlGaAs₂'s ordered cell has planes with unlike shares of Ga and Al, where a random alloy's are alike. So its bare levels and the values belong to this ordering and ending, and needn't be the alloy's.", "AlGaAs₂ is a small ordered cell, which stands for a crystal whose mixed atoms are usually disordered. Its gap and band edges may differ from a random one's by a few tenths of an eV.", "Nothing tests how far the two crystals would react in time, or whether this interface could be grown. Other faces, endings or oxygen contents can give very different values."], "caution": "Some of these results are doubtful; see the notes after them.", "substrate": {"formula": "NaN3", "space_group": "R-3m", "lattice_lengths_A": [3.551, 3.551, 15.253], "face": "(01-12)", "cells_in_the_ending": 1, "outer_planes_before_relaxing": "N, NaN at 0.4 Å, N at 0.9 Å, N at 2.9 Å", "on_the_relaxed_bare_face": "each element's outermost atom lies at a depth of 0.0 Å for N and 0.3 Å for Na", "hse06_gap_eV": 5.24, "r2scan_rvv10_gap_without_spin_orbit_coupling_eV": 4.34, "spin_orbit_coupling_included": false, "bare_ionisation_energy_eV": 5.93, "bare_electron_affinity_eV": 0.69}, "film": {"formula": "AlGaAs2", "space_group": "P-4m2", "lattice_lengths_A": [3.996, 3.996, 5.672], "face": "(001)", "cells_in_the_ending": 2, "outer_planes_before_relaxing": "Ga, As₂ at 1.4 Å, Al₂ at 2.8 Å", "on_the_relaxed_bare_face": "each element's outermost atom lies at a depth of 0.0 Å for Ga, 0.1 Å for As and 1.6 Å for Al", "note": "The lattice lengths are the unstrained crystal's, and the bare levels the strained film's.", "hse06_gap_eV": 1.75, "r2scan_rvv10_gap_without_spin_orbit_coupling_eV": 1.46, "spin_orbit_coupling_included": true, "bare_ionisation_energy_eV": 5.26, "bare_electron_affinity_eV": 3.51}, "fit": "6 cells of AlGaAs₂(001) on 5 of NaN₃(01-12), with [1-10] along [01-1-1], in 97.3 Å² and 236 atoms; the film is strained by +4.7% and −3.0% in the plane and −0.6% along its normal", "values": {"valence_offset_eV": 2.22, "conduction_offset_eV": -1.26, "work_of_separation_J_per_m2": 0.37, "shortest_distance_across_A": 2.19, "interface_dipole_eV": 1.55, "alignment": "straddling (type I), with the lower conduction edge in AlGaAs₂ and the higher valence edge in AlGaAs₂"}, "standard_errors": {}, "definitions": {"valence_offset_eV": "The film's valence edge less the substrate's.", "conduction_offset_eV": "The film's conduction edge less the substrate's.", "work_of_separation_J_per_m2": "The energy to part the interface into two relaxed slabs, with the film still strained.", "shortest_distance_across_A": "The shortest distance between an atom of the substrate and one of the film.", "interface_dipole_eV": "How far joining raises the film's levels against the substrate's, from where a common vacuum level puts them."}, "search": ["the learned potential PET-MAD, with D3's dispersion, relaxed 32 placings, and has a work of separation of 0.43 J/m² for this one", "NaN₃ ends, before relaxing and in one cell of its face, in N, NaN at 0.4 Å, N at 0.9 Å, N at 2.9 Å", "AlGaAs₂(001) is made neutral by a partly filled outer plane, and ends, before relaxing and in 2 cells of its face, in Ga, As₂ at 1.4 Å, Al₂ at 2.8 Å", "AlGaAs₂'s indices are on its ordered cell's axes, and its (001) is the (100) face of its parent zincblende"], "other_endings": [], "bonding": "shortest distance across 2.19 Å (Ga–N, the film's atom first); contacts within 1.17 times their covalent radii and 0.7 Å of both atoms' shortest: Ga–N 2.1 per nm² at 2.19–2.20 Å, As–Na 3.1 per nm² at 3.12–3.24 Å", "structure": {"cell_A": [[0.0, 5.482, 0.0], [-17.757, 0.0, 0.0], [0.0, 0.0, 53.76]], "symbols": "N Na N N N Na N N N Na N N N Na N N N Na N N N Na N N N Na N N N Na N N N Na N N N Na N N N Na N N N Na N N N Na N N N Na N N N Na N N N Na N N N Na N N N Na N N N Na N N N Na N N N Na N N N Na N N N Na N N N Na N N N Na N N N Na N N N Na N N N Na N N N Na N N N Na N N N Na N N N Na N N N Na N N N Na N N N Na N N Ga As As Al Al As As Ga Ga As As Al Al As As Ga Ga As As Al Al As As Ga Ga As As Al Al As As Ga Ga As As Al Al As As Ga Ga As As Al Al As As Ga Ga As As Al Al As As Ga Ga As As Al Al As As Ga Ga As As Al Al As As Ga Ga As As Al Al As As Ga Ga As As Al Al As As Ga Ga As As Al Al As As Ga", "substrate_atoms": 140, "positions_from_the_learned_potential_A": [[-12.44, 2.36, 6.64], [-14.22, 3.95, 6.97], [-12.44, 1.23, 6.93], [-12.44, 0.09, 7.22], [-14.22, 3.57, 9.41], [-12.43, 5.21, 9.75], [-14.21, 2.46, 9.79], [-14.2, 1.36, 10.18], [-12.43, 4.72, 12.19], [-14.21, 0.88, 12.63], [-12.43, 3.62, 12.63], [-12.43, 2.53, 13.07], [-14.21, 0.38, 15.04], [-12.43, 2.03, 15.48], [-14.21, 4.77, 15.48], [-14.21, 3.68, 15.92], [-12.43, 1.53, 17.89], [-14.21, 3.18, 18.33], [-12.43, 0.44, 18.33], [-12.43, 4.83, 18.77], [-14.23, 2.67, 20.79], [-12.42, 4.32, 21.17], [-14.24, 1.57, 21.2], [-14.24, 0.48, 21.62], [-12.4, 3.86, 23.6], [-14.03, 5.44, 24.03], [-12.35, 2.71, 23.86], [-12.31, 1.58, 24.1], [-8.89, 2.36, 6.64], [-10.66, 3.95, 6.97], [-8.89, 1.23, 6.93], [-8.88, 0.09, 7.22], [-10.67, 3.57, 9.41], [-8.88, 5.21, 9.75], [-10.66, 2.46, 9.79], [-10.65, 1.36, 10.18], [-8.88, 4.72, 12.19], [-10.65, 0.88, 12.63], [-8.88, 3.62, 12.63], [-8.88, 2.53, 13.07], [-10.65, 0.38, 15.04], [-8.88, 2.03, 15.48], [-10.65, 4.77, 15.48], [-10.65, 3.68, 15.92], [-8.88, 1.53, 17.89], [-10.65, 3.18, 18.33], [-8.88, 0.44, 18.33], [-8.88, 4.83, 18.77], [-10.67, 2.64, 20.78], [-8.88, 4.3, 21.13], [-10.63, 1.54, 21.2], [-10.59, 0.45, 21.61], [-8.88, 3.77, 23.58], [-10.69, 5.4, 24.08], [-8.93, 2.72, 24.05], [-8.97, 1.65, 24.57], [-5.34, 2.36, 6.64], [-7.11, 3.95, 6.97], [-5.34, 1.23, 6.93], [-5.33, 0.09, 7.22], [-7.11, 3.57, 9.41], [-5.33, 5.21, 9.75], [-7.11, 2.46, 9.79], [-7.1, 1.36, 10.18], [-5.33, 4.72, 12.19], [-7.1, 0.88, 12.63], [-5.33, 3.62, 12.63], [-5.33, 2.53, 13.07], [-7.1, 0.38, 15.04], [-5.33, 2.03, 15.48], [-7.1, 4.77, 15.48], [-7.1, 3.68, 15.92], [-5.33, 1.53, 17.89], [-7.1, 3.18, 18.33], [-5.33, 0.44, 18.33], [-5.33, 4.83, 18.77], [-7.09, 2.66, 20.78], [-5.34, 4.37, 21.17], [-7.13, 1.57, 21.21], [-7.17, 0.48, 21.64], [-5.34, 3.94, 23.6], [-7.11, 0.01, 24.11], [-5.41, 2.8, 23.9], [-5.48, 1.68, 24.2], [-1.79, 2.36, 6.64], [-3.56, 3.95, 6.97], [-1.79, 1.23, 6.93], [-1.78, 0.09, 7.22], [-3.56, 3.57, 9.41], [-1.78, 5.21, 9.75], [-3.56, 2.46, 9.79], [-3.55, 1.36, 10.18], [-1.78, 4.72, 12.19], [-3.55, 0.88, 12.63], [-1.78, 3.62, 12.63], [-1.78, 2.53, 13.07], [-3.55, 0.38, 15.04], [-1.78, 2.03, 15.48], [-3.55, 4.77, 15.48], [-3.55, 3.68, 15.92], [-1.78, 1.53, 17.89], [-3.55, 3.18, 18.33], [-1.78, 0.44, 18.33], [-1.78, 4.83, 18.77], [-3.52, 2.76, 20.8], [-1.74, 4.42, 21.19], [-3.52, 1.65, 21.18], [-3.52, 0.54, 21.56], [-1.78, 4.1, 23.71], [-3.73, 0.13, 23.95], [-2.08, 3.08, 24.18], [-2.36, 2.04, 24.66], [-16.0, 2.36, 6.64], [-0.01, 3.95, 6.97], [-15.99, 1.23, 6.93], [-15.99, 0.09, 7.22], [-0.01, 3.57, 9.41], [-15.99, 5.21, 9.75], [-0.0, 2.46, 9.79], [-17.75, 1.36, 10.18], [-15.98, 4.72, 12.19], [-17.76, 0.88, 12.63], [-15.98, 3.62, 12.63], [-15.98, 2.53, 13.07], [-17.76, 0.38, 15.04], [-15.98, 2.03, 15.48], [-17.76, 4.77, 15.48], [-17.76, 3.68, 15.92], [-15.98, 1.53, 17.89], [-17.76, 3.18, 18.33], [-15.98, 0.44, 18.33], [-15.98, 4.83, 18.77], [-0.02, 2.68, 20.85], [-16.0, 4.35, 21.19], [-17.75, 1.64, 21.38], [-17.72, 0.59, 21.91], [-15.98, 3.66, 23.63], [-17.69, 0.02, 24.42], [-15.83, 2.63, 24.13], [-15.67, 1.58, 24.67], [-11.87, 4.68, 47.12], [-7.61, 3.11, 47.07], [-10.21, 0.77, 47.08], [-5.95, 1.94, 45.58], [-8.91, 4.68, 45.6], [-10.39, 3.32, 44.17], [-7.43, 0.56, 44.17], [-11.87, 4.68, 42.76], [-8.91, 1.94, 42.76], [-7.43, 3.31, 41.35], [-10.39, 0.57, 41.35], [-5.95, 1.94, 39.94], [-8.91, 4.68, 39.94], [-10.39, 3.31, 38.53], [-7.43, 0.57, 38.53], [-11.87, 4.68, 37.12], [-8.91, 1.94, 37.12], [-7.43, 3.31, 35.71], [-10.39, 0.57, 35.71], [-5.95, 1.94, 34.3], [-8.91, 4.68, 34.3], [-10.39, 3.31, 32.9], [-7.43, 0.57, 32.9], [-11.87, 4.68, 31.45], [-8.92, 1.93, 31.46], [-7.42, 3.28, 30.06], [-10.41, 0.59, 30.04], [-5.92, 1.94, 28.61], [-8.92, 4.66, 28.67], [-10.54, 3.51, 27.16], [-7.25, 0.33, 27.23], [-8.92, 1.87, 26.72], [-5.95, 4.68, 47.12], [-1.69, 3.11, 47.07], [-4.29, 0.77, 47.08], [-0.03, 1.94, 45.58], [-2.99, 4.68, 45.6], [-4.47, 3.32, 44.17], [-1.51, 0.56, 44.17], [-5.95, 4.68, 42.76], [-2.99, 1.94, 42.76], [-1.51, 3.31, 41.35], [-4.47, 0.57, 41.35], [-0.03, 1.94, 39.94], [-2.99, 4.68, 39.94], [-4.47, 3.31, 38.53], [-1.51, 0.57, 38.53], [-5.95, 4.68, 37.12], [-2.99, 1.94, 37.12], [-1.51, 3.31, 35.71], [-4.47, 0.57, 35.71], [-0.03, 1.94, 34.3], [-2.99, 4.68, 34.3], [-4.47, 3.31, 32.9], [-1.51, 0.57, 32.9], [-5.96, 4.67, 31.46], [-3.0, 1.93, 31.49], [-1.52, 3.29, 30.12], [-4.47, 0.58, 30.08], [-0.04, 1.95, 28.7], [-2.99, 4.65, 28.7], [-4.58, 3.51, 27.17], [-1.31, 0.32, 27.29], [-2.86, 1.98, 26.73], [-0.03, 4.68, 47.12], [-13.53, 3.11, 47.07], [-16.13, 0.77, 47.08], [-11.87, 1.94, 45.58], [-14.83, 4.68, 45.6], [-16.31, 3.32, 44.17], [-13.35, 0.56, 44.17], [-0.03, 4.68, 42.76], [-14.83, 1.94, 42.76], [-13.35, 3.31, 41.35], [-16.31, 0.57, 41.35], [-11.87, 1.94, 39.94], [-14.83, 4.68, 39.94], [-16.31, 3.31, 38.53], [-13.35, 0.57, 38.53], [-0.03, 4.68, 37.12], [-14.83, 1.94, 37.12], [-13.35, 3.31, 35.71], [-16.31, 0.57, 35.71], [-11.87, 1.94, 34.3], [-14.83, 4.68, 34.3], [-16.31, 3.31, 32.9], [-13.35, 0.57, 32.9], [-0.03, 4.68, 31.48], [-14.82, 1.95, 31.49], [-13.35, 3.3, 30.06], [-16.31, 0.59, 30.11], [-11.9, 1.94, 28.58], [-14.85, 4.69, 28.7], [-16.55, 3.58, 27.28], [-13.28, 0.37, 27.16], [-15.02, 1.89, 26.74]], "relaxed_positions_A": [[-12.44, 2.36, 6.64], [-14.22, 3.95, 6.97], [-12.44, 1.23, 6.93], [-12.44, 0.09, 7.22], [-14.22, 3.57, 9.41], [-12.43, 5.21, 9.75], [-14.21, 2.46, 9.79], [-14.2, 1.36, 10.18], [-12.43, 4.72, 12.19], [-14.21, 0.88, 12.63], [-12.43, 3.62, 12.63], [-12.43, 2.53, 13.07], [-14.21, 0.38, 15.04], [-12.43, 2.03, 15.48], [-14.21, 4.77, 15.48], [-14.21, 3.68, 15.92], [-12.43, 1.53, 17.89], [-14.21, 3.18, 18.33], [-12.43, 0.44, 18.33], [-12.43, 4.83, 18.77], [-14.23, 2.67, 20.77], [-12.43, 4.32, 21.18], [-14.25, 1.57, 21.19], [-14.27, 0.47, 21.6], [-12.45, 3.85, 23.58], [-14.08, 5.42, 24.04], [-12.39, 2.69, 23.78], [-12.33, 1.55, 23.98], [-8.89, 2.36, 6.64], [-10.66, 3.95, 6.97], [-8.89, 1.23, 6.93], [-8.88, 0.09, 7.22], [-10.67, 3.57, 9.41], [-8.88, 5.21, 9.75], [-10.66, 2.46, 9.79], [-10.65, 1.36, 10.18], [-8.88, 4.72, 12.19], [-10.65, 0.88, 12.63], [-8.88, 3.62, 12.63], [-8.88, 2.53, 13.07], [-10.65, 0.38, 15.04], [-8.88, 2.03, 15.48], [-10.65, 4.77, 15.48], [-10.65, 3.68, 15.92], [-8.88, 1.53, 17.89], [-10.65, 3.18, 18.33], [-8.88, 0.44, 18.33], [-8.88, 4.83, 18.77], [-10.67, 2.62, 20.77], [-8.88, 4.27, 21.14], [-10.63, 1.52, 21.18], [-10.59, 0.43, 21.59], [-8.88, 3.74, 23.56], [-10.71, 5.36, 24.15], [-8.95, 2.67, 24.02], [-9.0, 1.61, 24.54], [-5.34, 2.36, 6.64], [-7.11, 3.95, 6.97], [-5.34, 1.23, 6.93], [-5.33, 0.09, 7.22], [-7.11, 3.57, 9.41], [-5.33, 5.21, 9.75], [-7.11, 2.46, 9.79], [-7.1, 1.36, 10.18], [-5.33, 4.72, 12.19], [-7.1, 0.88, 12.63], [-5.33, 3.62, 12.63], [-5.33, 2.53, 13.07], [-7.1, 0.38, 15.04], [-5.33, 2.03, 15.48], [-7.1, 4.77, 15.48], [-7.1, 3.68, 15.92], [-5.33, 1.53, 17.89], [-7.1, 3.18, 18.33], [-5.33, 0.44, 18.33], [-5.33, 4.83, 18.77], [-7.06, 2.66, 20.76], [-5.35, 4.38, 21.17], [-7.13, 1.56, 21.19], [-7.2, 0.47, 21.61], [-5.34, 3.96, 23.57], [-7.13, -0.01, 24.12], [-5.43, 2.81, 23.83], [-5.52, 1.69, 24.11], [-1.79, 2.36, 6.64], [-3.56, 3.95, 6.97], [-1.79, 1.23, 6.93], [-1.78, 0.09, 7.22], [-3.56, 3.57, 9.41], [-1.78, 5.21, 9.75], [-3.56, 2.46, 9.79], [-3.55, 1.36, 10.18], [-1.78, 4.72, 12.19], [-3.55, 0.88, 12.63], [-1.78, 3.62, 12.63], [-1.78, 2.53, 13.07], [-3.55, 0.38, 15.04], [-1.78, 2.03, 15.48], [-3.55, 4.77, 15.48], [-3.55, 3.68, 15.92], [-1.78, 1.53, 17.89], [-3.55, 3.18, 18.33], [-1.78, 0.44, 18.33], [-1.78, 4.83, 18.77], [-3.52, 2.78, 20.8], [-1.74, 4.43, 21.2], [-3.53, 1.67, 21.17], [-3.54, 0.56, 21.54], [-1.77, 4.12, 23.66], [-3.73, 0.13, 23.97], [-2.08, 3.09, 24.11], [-2.37, 2.05, 24.58], [-16.0, 2.36, 6.64], [-0.01, 3.95, 6.97], [-15.99, 1.23, 6.93], [-15.99, 0.09, 7.22], [-0.01, 3.57, 9.41], [-15.99, 5.21, 9.75], [-0.0, 2.46, 9.79], [-17.75, 1.36, 10.18], [-15.98, 4.72, 12.19], [-17.76, 0.88, 12.63], [-15.98, 3.62, 12.63], [-15.98, 2.53, 13.07], [-17.76, 0.38, 15.04], [-15.98, 2.03, 15.48], [-17.76, 4.77, 15.48], [-17.76, 3.68, 15.92], [-15.98, 1.53, 17.89], [-17.76, 3.18, 18.33], [-15.98, 0.44, 18.33], [-15.98, 4.83, 18.77], [-0.03, 2.68, 20.8], [-16.01, 4.34, 21.2], [-17.75, 1.65, 21.35], [-17.71, 0.61, 21.9], [-16.02, 3.65, 23.61], [-17.67, -0.02, 24.46], [-15.88, 2.6, 24.09], [-15.73, 1.56, 24.64], [-11.85, 4.71, 47.12], [-7.59, 3.13, 47.07], [-10.2, 0.8, 47.07], [-5.93, 1.96, 45.57], [-8.89, 4.7, 45.6], [-10.37, 3.34, 44.16], [-7.42, 0.58, 44.16], [-11.86, 4.7, 42.75], [-8.9, 1.96, 42.75], [-7.42, 3.33, 41.34], [-10.38, 0.59, 41.34], [-5.94, 1.96, 39.93], [-8.9, 4.7, 39.93], [-10.38, 3.33, 38.53], [-7.42, 0.59, 38.53], [-11.86, 4.7, 37.12], [-8.9, 1.96, 37.12], [-7.42, 3.33, 35.7], [-10.38, 0.59, 35.7], [-5.94, 1.96, 34.3], [-8.9, 4.7, 34.3], [-10.38, 3.33, 32.89], [-7.42, 0.59, 32.89], [-11.85, 4.71, 31.46], [-8.9, 1.95, 31.47], [-7.41, 3.3, 30.06], [-10.39, 0.61, 30.03], [-5.9, 1.97, 28.61], [-8.9, 4.68, 28.67], [-10.51, 3.54, 27.13], [-7.23, 0.36, 27.21], [-8.9, 1.89, 26.73], [-5.93, 4.71, 47.12], [-1.67, 3.13, 47.07], [-4.28, 0.8, 47.07], [-0.02, 1.96, 45.57], [-2.98, 4.7, 45.6], [-4.45, 3.34, 44.16], [-1.5, 0.58, 44.16], [-5.94, 4.7, 42.75], [-2.98, 1.96, 42.75], [-1.5, 3.33, 41.34], [-4.46, 0.59, 41.34], [-0.02, 1.96, 39.93], [-2.98, 4.7, 39.93], [-4.46, 3.33, 38.53], [-1.5, 0.59, 38.53], [-5.94, 4.7, 37.12], [-2.98, 1.96, 37.12], [-1.5, 3.33, 35.7], [-4.46, 0.59, 35.7], [-0.02, 1.96, 34.3], [-2.98, 4.7, 34.3], [-4.46, 3.33, 32.89], [-1.5, 0.59, 32.89], [-5.94, 4.7, 31.47], [-2.98, 1.95, 31.49], [-1.5, 3.32, 30.1], [-4.45, 0.6, 30.07], [-0.02, 1.97, 28.68], [-2.97, 4.68, 28.69], [-4.57, 3.54, 27.14], [-1.32, 0.37, 27.24], [-2.88, 2.01, 26.71], [-0.01, 4.71, 47.12], [-13.51, 3.13, 47.07], [-16.12, 0.8, 47.07], [-11.85, 1.96, 45.57], [-14.81, 4.7, 45.6], [-16.29, 3.34, 44.16], [-13.33, 0.58, 44.16], [-0.02, 4.7, 42.75], [-14.82, 1.96, 42.75], [-13.34, 3.33, 41.34], [-16.3, 0.59, 41.34], [-11.86, 1.96, 39.93], [-14.82, 4.7, 39.93], [-16.3, 3.33, 38.53], [-13.34, 0.59, 38.53], [-0.02, 4.7, 37.12], [-14.82, 1.96, 37.12], [-13.34, 3.33, 35.7], [-16.3, 0.59, 35.7], [-11.86, 1.96, 34.3], [-14.82, 4.7, 34.3], [-16.3, 3.33, 32.89], [-13.34, 0.59, 32.89], [-0.02, 4.7, 31.48], [-14.8, 1.97, 31.49], [-13.33, 3.32, 30.05], [-16.29, 0.62, 30.1], [-11.88, 1.97, 28.58], [-14.83, 4.72, 28.7], [-16.5, 3.6, 27.24], [-13.25, 0.41, 27.14], [-14.98, 1.92, 26.75]], "largest_force_eV_per_A": 0.072}, "notes_on_the_results": {"known_limit": "Our DFT code often warns that a k-mesh, which is shifted off Γ, lacks the crystal's symmetry. For 107 bulk crystals with that warning, the HSE06 gaps were within 0.1 eV of VASP's. Its effect on the slabs is untested. ", "warnings": ["AlGaAs₂'s bare levels, and so the dipole, are those of its partly filled plane, and may be far from a real surface's. So may the line-up, where the crystals hardly bond.", "Alone, the slab of AlGaAs₂ has rearranged, moving an atom of Ga by 1.2 Å, much as in the joined cell. Its bare levels are that slab's, and the work is measured against it."]}, "run_times": ["structure search with the learned potential PET-MAD and D3 (236 atoms): 735 s on 16 vCPUs (Intel Xeon).", "r²SCAN+rVV10 potentials and edges of a bulk crystal in our DFT code, 2 runs (4 atoms): 3 to 7 s each on 16 vCPUs (AMD EPYC, Intel Xeon).", "HSE06 band edges of a bulk crystal in our DFT code, 2 runs (4 atoms): 7 to 9 s each on 16 vCPUs (AMD EPYC).", "r²SCAN+rVV10 relaxation of a slab in our DFT code, 3 runs (96 to 236 atoms): 222 to 2,451 s each on 16 vCPUs (Intel Xeon).", "r²SCAN+rVV10 single point of a slab in our DFT code, 3 runs (96 to 236 atoms): 99 to 616 s each on 16 vCPUs (Intel Xeon)."]}